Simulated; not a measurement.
{"series": "Adsorption of AlMe2Cl on the Cl-ended (100) faces of Si and Ge, beyond DFT", "what_changes": "the share of Ge", "about": "These values are gathered from the members' own records, and the series may have further members that aren't given here. A pair of members is compared in the methods that have both. The methods disagree on it if two put it in opposite orders, each by more than any stated margin, and it's otherwise too close to tell if one is within that margin. Signs are counted likewise. A percentage is null where the mean size is within the margin. Agreement between methods doesn't show that they're right.", "quantities": [{"quantity": "adsorption energy, in eV", "methods_and_checks": ["Plane-wave PAW DFT, with one adsorbate in a periodic slab's cell. A learned potential proposed the poses, r²SCAN+rVV10 relaxed the best, and the other functionals took its lowest structure, which they relaxed again on metals and left as it was elsewhere, so another form may be lower in them. Each value is for the lowest structure found in which the adsorbate stays whole, counted from the clean slab and the free adsorbate, and is negative for binding. A member that reacted in every start, or in effect in its lowest structure, is missing. Reactions weren't searched for and no barrier was calculated, so a member with no remark on a lower product may be only metastable too. Members can also differ in their cell, as each one's coverage shows, and unlike surfaces in their slab's thickness and in how fully they're ended. The methods beyond DFT are single points on r²SCAN+rVV10's structures. The RPA takes the whole slab and PBEsol's orbitals, and rSE adds renormalised single excitations. A CCSD(T)-corrected value is RPA+rSE's on the slab, or failing that r²SCAN+rVV10's, plus CCSD(T)'s difference from it on a capped cluster."], "members": [{"member": "Si(100)-(2×1), with one Cl on each dimer atom", "note": "0.8 per nm²; Al partly bonded to the surface's Cl at 2.84 Å; counted from the monomer, though its vapour can be largely dimers; the search also met a lower product of a reaction, at -1.24 eV in r²SCAN+rVV10; in r²SCAN+rVV10 its class is unchecked against measurements; in CCSD(T) its class is unchecked against measurements", "CCSD(T)-corrected": -0.39, "RPA+rSE": -0.4, "RPA": -0.3, "r²SCAN+rVV10": -0.4, "rev-vdW-DF2": -0.36, "RPBE-D3": -0.31, "HSE06-D3": -0.46, "ωB97M-V": -0.44}, {"member": "Si₀.₅Ge₀.₅(100)-(2×1), with one Cl on each dimer atom", "note": "0.8 per nm²; Al bonded to the surface's Cl at 2.44 Å; counted from the monomer, though its vapour can be largely dimers; the search also met a lower product of a reaction, at -1.50 eV in r²SCAN+rVV10; in r²SCAN+rVV10 its class is unchecked against measurements; in RPA+rSE its class is unchecked against measurements", "RPA+rSE": -0.6, "RPA": -0.38, "r²SCAN+rVV10": -0.52, "rev-vdW-DF2": -0.47, "RPBE-D3": -0.3, "HSE06-D3": -0.58, "ωB97M-V": -0.6}, {"member": "Ge(100)-(2×1), with one Cl on each dimer atom", "note": "0.8 per nm²; Al bonded to the surface's Cl at 2.50 Å, reaching below the outermost atoms; counted from the monomer, though its vapour can be largely dimers; the search also met a lower product of a reaction, at -1.65 eV in r²SCAN+rVV10; in r²SCAN+rVV10 its class is unchecked against measurements; in RPA+rSE its class is unchecked against measurements", "RPA+rSE": -0.71, "RPA": -0.46, "r²SCAN+rVV10": -0.57, "rev-vdW-DF2": -0.48, "RPBE-D3": -0.24, "HSE06-D3": -0.69, "ωB97M-V": -0.71}], "agreement": {"margin": 0.05, "all methods": {"on_each_member's_sign": {"agree": 3, "disagree": 0}, "on_each_pair's_order": {"agree": 0, "disagree": 2, "too_close_to_tell": 1}}, "RPA against RPA+rSE": {"on_each_member's_sign": {"agree": 3, "disagree": 0}, "on_each_pair's_order": {"agree": 3, "disagree": 0}, "mean_difference": 0.19, "mean_absolute_difference_as_percent_of_the_mean_size": 33.3, "mean_absolute_difference_in_changes_between_members_as_percent_of_their_mean_size": 48.4}, "r²SCAN+rVV10 against RPA+rSE": {"on_each_member's_sign": {"agree": 3, "disagree": 0}, "on_each_pair's_order": {"agree": 2, "disagree": 0, "too_close_to_tell": 1}, "mean_difference": 0.0733, "mean_absolute_difference_as_percent_of_the_mean_size": 12.9, "mean_absolute_difference_in_changes_between_members_as_percent_of_their_mean_size": 45.2}, "rev-vdW-DF2 against RPA+rSE": {"on_each_member's_sign": {"agree": 3, "disagree": 0}, "on_each_pair's_order": {"agree": 2, "disagree": 0, "too_close_to_tell": 1}, "mean_difference": 0.133, "mean_absolute_difference_as_percent_of_the_mean_size": 23.4, "mean_absolute_difference_in_changes_between_members_as_percent_of_their_mean_size": 61.3}, "RPBE-D3 against RPA+rSE": {"on_each_member's_sign": {"agree": 3, "disagree": 0}, "on_each_pair's_order": {"agree": 0, "disagree": 2, "too_close_to_tell": 1}, "mean_difference": 0.287, "mean_absolute_difference_as_percent_of_the_mean_size": 50.3, "mean_absolute_difference_in_changes_between_members_as_percent_of_their_mean_size": 122.6}, "HSE06-D3 against RPA+rSE": {"on_each_member's_sign": {"agree": 3, "disagree": 0}, "on_each_pair's_order": {"agree": 3, "disagree": 0}, "mean_difference": -0.00667, "mean_absolute_difference_as_percent_of_the_mean_size": 5.8, "mean_absolute_difference_in_changes_between_members_as_percent_of_their_mean_size": 25.8}, "ωB97M-V against RPA+rSE": {"on_each_member's_sign": {"agree": 3, "disagree": 0}, "on_each_pair's_order": {"agree": 3, "disagree": 0}, "mean_difference": -0.0133, "mean_absolute_difference_as_percent_of_the_mean_size": 2.3, "mean_absolute_difference_in_changes_between_members_as_percent_of_their_mean_size": 12.9}}}]}